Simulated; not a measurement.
{"title": "Diffusion of Ni through W₂C, as an interstitial", "series": ["Guests in W₂C, between the sites", "Ni in conducting carbides, between the sites"], "method": "Plane-wave PAW DFT in our DFT code, in a neutral periodic cell of the ideal crystal, of fixed size, at 0 K, with no zero-point energy or spin–orbit coupling. The learned potential PET-OMat-S 1.0 proposed starting structures, and gives none of the values. r²SCAN relaxed them with quicker settings: a 2×2×2 k-mesh, a smearing of 0.2 eV, coarser grids, larger cores for a host's late metals, and plane waves that fade out around 390 eV. r²SCAN's energies are single points at those structures, on a 6×6×6 mesh (interpolated from a coarser one) with that cutoff at 510 eV and a search for lower electronic and magnetic states, and are extrapolated from a smearing of 0.1 eV to none. PBEsol, RPBE and optB86b-vdW gave single points on the coarse mesh, with spin only where r²SCAN has moments and with those structures stretched to each one's own lattice, and take r²SCAN's correction for the mesh. HSE06 did likewise at r²SCAN's lattice, for r²SCAN's lowest form and highest saddle alone, though a hybrid on so coarse a mesh is unreliable in a conductor.", "search": "The potential found 14 forms and tried 69 paths between them. r²SCAN then made 16 relaxations, screened the saddles that could matter by single points, and made 8 climbing-image elastic bands, from bent starts. No saddle's vibrations were calculated. The search lets the guest push out a host atom that stays near, but adds no other defect to the ideal crystal. This is diffusion through the perfect lattice, while in a real film grain boundaries are often much faster.", "definitions": "The migration barrier is the highest saddle of the lowest path found on which the guest can travel without end, over the defect's lowest form. The highest saddle over the guest's own element is the solution energy plus the barrier. The guest comes from face-centred cubic Ni, whose atoms' moments, in μB, are 0.7 in r²SCAN, 0.6 in PBEsol, 0.7 in RPBE and 0.6 in optB86b-vdW. The host's formation energy takes its carbon from diamond. A relaxation volume is by how much the defect would swell the crystal at a fixed shape (which the bulk modulus also assumes), and directions are on the conventional cell's three axes.", "known_errors": "Interstitials' barriers in compounds haven't been checked against measurements. In tests, a final mesh 1.6 times as dense moved 9 barriers by 0.01 eV on average (0.4% of their size, and 0.03 eV at most), and 21 vacancies' formation energies by 0.03 eV on average (1.4% of their size, and 0.13 eV at most). Cells of twice the size moved 14 barriers by 0.09 eV on average (3.0% of their size, and 0.39 eV at most), and 12 vacancies' formation energies by 0.07 eV on average (2.3% of their size, and 0.29 eV at most). VASP in our DFT code's place moved 7 barriers by 0.01 eV on average (0.3% of their size, and 0.02 eV at most), and 4 vacancies' formation energies by 0.01 eV on average (0.3% of their size, and 0.02 eV at most). The search can miss a lower path or form. Of 53 routes that a test searched again, twice as hard and with other potentials, 4 ended with a saddle or a resting form over 0.1 eV lower, and 2 with one that much higher, by up to 23% of the barrier. ", "host": {"name": "W₂C", "structure": "ε-Fe₂N type, a hexagonal metal with half its octahedral holes filled", "space_group": "P-31m (162)", "r²SCAN lattice constants, Å": [5.226, 5.226, 4.745], "r²SCAN bulk modulus, GPa": 352, "supercell": "108 sites, at least 11.48 Å from their images", "formation energy, eV per atom": {"r²SCAN": -0.03, "PBEsol": -0.08, "RPBE": -0.05, "optB86b-vdW": -0.07}, "r²SCAN mean Bader charges, e": {"W": 0.89, "C": -1.78}, "r²SCAN chemical potentials, in eV from the pure elements'": {"W-rich": {"W": 0.0, "C": -0.08}, "C-rich": {"W": -0.04, "C": 0.0}}}, "values": {"migration barrier, eV": {"r²SCAN": 2.21, "PBEsol": 2.25, "RPBE": 2.09, "optB86b-vdW": 2.15, "HSE06": 2.09}, "solution energy, eV": {"r²SCAN": 2.37, "PBEsol": 2.29, "RPBE": 2.45, "optB86b-vdW": 2.18}, "highest saddle over the guest's own element, eV": {"r²SCAN": 4.58, "PBEsol": 4.53, "RPBE": 4.54, "optB86b-vdW": 4.34}, "directions": "That barrier is for travel within the (0 0 1) plane or any equivalent.", "migration barrier in all three dimensions, eV": {"r²SCAN": 2.41, "PBEsol": 2.56, "RPBE": 2.37, "optB86b-vdW": 2.53}, "agreement": "r²SCAN, PBEsol, RPBE and optB86b-vdW put the migration barrier from 2.09 to 2.25 eV, a spread of 7% of r²SCAN's value."}, "rates": {"about": "Each is log₁₀ of a rate in s⁻¹, as ν exp(−E/kT) with that functional's energy. ν is 3.6 THz, the frequency in a sine-shaped well of the limiting hop's r²SCAN height, length and mass. That leaves out the entropy and the number of equivalent hops, which can add two or more decades, and an error of 0.1 eV is 0.75 decades at 400 °C.", "one interstitial's passages over the highest saddle": {"100 °C": {"r²SCAN": -17.3, "PBEsol": -17.8, "RPBE": -15.6, "optB86b-vdW": -16.5}, "400 °C": {"r²SCAN": -4.0, "PBEsol": -4.3, "RPBE": -3.1, "optB86b-vdW": -3.6}, "800 °C": {"r²SCAN": 2.2, "PBEsol": 2.0, "RPBE": 2.8, "optB86b-vdW": 2.4}}}, "the lowest form, in r²SCAN": {"form": "The guest lies off the sites, 2.11 Å from the nearest.", "guest's nearest atoms' distances, Å": {"C": [2.1, 2.11], "W": [2.41, 2.41, 2.41, 2.41, 2.41, 2.41]}, "guest's Bader charge, e": -0.34, "guest's Bader volume, Å³": 10.4, "guest's moment, μB": 0.0, "relaxation volume, Å³": 9.1, "atoms around the guest (x y z from it, Å)": "C 0.00 0.00 -2.10; C 0.00 0.00 2.11; W -1.01 -1.74 -1.32; W 1.01 -1.74 1.33; W -2.01 0.00 1.33; W -1.01 1.74 -1.32; W 2.01 0.00 -1.32; W 1.01 1.74 1.33; C 2.63 -1.52 0.00; C 0.00 -3.03 0.00; C -2.63 -1.52 0.00; C -2.63 1.52 0.00; C 0.00 3.03 0.00; C 2.63 1.52 0.00"}, "the highest saddle, in r²SCAN": {"on a hop in which": "the guest moves 3.01 Å", "guest's nearest atoms' distances, Å": {"W": [2.16, 2.16, 2.56, 2.56, 2.58, 2.58], "C": [2.64, 2.68]}, "guest's Bader charge, e": -0.51, "guest's Bader volume, Å³": 11.3, "guest's moment, μB": 0.0, "relaxation volume, Å³": 12.4, "atoms around the guest (x y z from it, Å)": "W 0.67 1.15 1.70; W -0.68 -1.18 -1.68; W 2.13 0.74 -1.21; W -0.42 2.22 -1.21; W 0.40 -2.25 1.21; W -2.15 -0.77 1.21; C 1.32 2.28 -0.01; C -1.34 -2.32 0.01; C 1.27 -0.82 -2.46; C -1.34 0.69 -2.46; C -1.29 0.79 2.46; C 1.33 -0.72 2.46; W 3.00 -0.77 1.21; W -2.17 2.22 1.21; W 2.15 -2.25 -1.21; W -3.02 0.74 -1.21"}, "path": {"about": "Energies here are r²SCAN's with the quicker settings, over form A, which is the lowest with the final ones. These hops can be repeated without end, and each round advances the guest by 2.61 Å along [1 1 0] on average.", "forms": {"A": {"energy, eV": 0.0, "form": "The guest lies off the sites, 2.11 Å from the nearest."}, "B": {"energy, eV": 0.85, "form": "The guest lies off the sites, 1.99 Å from the nearest."}}, "hops": [{"from": "B", "to": "B", "in which": "the guest moves 3.01 Å", "top, eV": 2.25}]}, "run_times": ["r²SCAN relaxation of the perfect supercell, in our DFT code (108 atoms): 67 s on 16 vCPUs (AMD EPYC).", "r²SCAN single points at the full cutoff, on the fine mesh with a search for lower electronic states, and on the coarse mesh, in our DFT code, 5 runs (108 to 109 atoms): 305 to 672 s each on 32 vCPUs (AMD EPYC, Intel Xeon).", "single points in PBEsol, RPBE, optB86b-vdW, in our DFT code, 2 runs (108 to 109 atoms): 160 to 1,256 s each on 8 vCPUs (AMD EPYC, Intel Xeon).", "relaxations of a reference crystal or molecule in each functional, in our DFT code, 8 runs (1 to 9 atoms): 5 to 92 s each on 8 vCPUs (AMD EPYC).", "a search for forms and paths with the learned potential PET-OMat-S 1.0, which only proposes structures (109 atoms): 1,535 s on 8 vCPUs (AMD EPYC).", "a stretch of the search for the lowest path, which is many r²SCAN relaxations and elastic bands, in our DFT code, 2 runs (109 atoms): 864 to 2,926 s each on 16 vCPUs (AMD EPYC).", "single points in HSE06, in our DFT code (109 atoms): 58 s on one H100."]}